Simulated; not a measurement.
{"formula": "FrAlS2", "space_group": "C2/c", "property": "effective masses", "method": {"name": "r²SCAN+rVV10 without spin–orbit coupling or phonons, as the bare bands' conductivity masses, averaged over each edge's carriers at 300 K", "program": "The DFT code and BoltzTraP2 26.3.1", "known_error": "In our tests against HSE06 with spin–orbit coupling, r²SCAN's mean masses were 8% off for the electrons of 12 semiconductors and 13% off for the holes of nine, which were mostly too light."}, "notes": ["A carrier's mass is the harmonic mean over directions.", "The distance to the next band is the least at one k-point, among the states within 0.1 eV of the edge.", "Values are capped at 50 mₑ. A heavier mass is only rough, and the interpolation's noise can make it far too light.", "Coordinates of k are in the reciprocal axes of the conventional cell.", "The remaining notes are on the crystal's structure and ground state.", "Nearly all the compounds of Fr from which the hull is built are copies of like elements' compounds, so a missing competing phase is likelier than usual.", "The gap in r²SCAN+rVV10 is typically 20 to 30% too narrow, by our tests."], "structure": {"cell": {"a": 7.492, "b": 12.45, "c": 5.795, "beta": 112.42}, "sites": [["Fr", "4e", 0, 0.1474, 0.25], ["Al", "4e", 0, 0.5022, 0.25], ["S", "8f", 0.1773, 0.4024, 0.091]], "relaxed_in": "r²SCAN+rVV10", "starting_structure": "a guess, made by putting other elements into another crystal's structure, with its cell estimated from like compounds, by learned potentials and a fit to DFT's volumes"}, "values": {"electron_mass_mₑ": 0.3, "electron_masses_by_direction_mₑ": {"at 20° from the normal to the ab plane": 0.26, "at 9° from [10−1]": 0.32, "along b": 0.34}, "electron_density_of_states_mass_mₑ": 0.3, "effective_density_of_conduction_states_at_300_K_per_cm3": 4.1e+18, "conduction_bottom_at": "Γ", "distance_to_the_next_conduction_band_eV": 0.84, "hole_mass_mₑ": 2.3, "hole_masses_by_direction_mₑ": {"along c": 1.2, "normal to the bc plane": 2.2, "along b": "over 50"}, "hole_density_of_states_mass_mₑ": 4.3, "effective_density_of_valence_states_at_300_K_per_cm3": 2.3e+20, "valence_top_at": "near k = (0, 0.52, 0)", "distance_to_the_next_valence_band_eV": 0.47}, "ground_state": {"method": "r²SCAN+rVV10", "program": "dft", "energy_above_hull_meV_per_atom": 0, "magnetic_order": "none"}, "notes_on_the_results": {"notes": ["Holes, whose edge lies at a point near k = (0, 0.52, 0): 1.17 mₑ along c, 2.19 normal to the bc plane and 130 along b, with a harmonic mean of 2.27. Their density-of-states mass, with all bands and valleys, is 4.32 mₑ. At the edge's own wavevector, the next band lies 0.67 eV lower. Among the states within 0.1 eV of the edge, that vertical distance falls to about 0.47 eV."]}, "run_times": {"this_property": ["r²SCAN+rVV10 single point with band energies, 5 runs (8 atoms, 36 k-points): from 9 s (bands at 258 k-points) to 25 s (bands at 320 k-points) on 16 vCPUs, summing to 86 s.", "r²SCAN+rVV10 single point with band energies, 2 runs (8 atoms, 36 k-points): 13 s (bands at 36 k-points) and 14 s (bands at 1 k-point) on 4 vCPUs (Intel Xeon).", "BoltzTraP2, band interpolation and Boltzmann transport (8 atoms, 4 bands, 621 irreducible k-points): 32 s on 4 vCPUs (AMD EPYC).", "Together these used 27 vCPU-minutes."]}}